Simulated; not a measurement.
{"property": "how strain changes a point defect's energies", "host": "zinc-blende InP", "formula": "InP", "defect": "Au on a site of In", "symbol": "Au_In", "method": "Plane-wave PAW DFT, in a supercell of 256 sites with one k-point away from Γ, Gaussian smearing of 0.01 eV and no symmetry, at 0 K and without vibrations, dispersion or spin–orbit coupling. Each charge starts from its own lowest site, structure and spin, which a search of many sites, rebonded shapes and random moves had found in r²SCAN and HSE06, without strain. Other low shapes or spins were tried again here, and any that came lower was taken. HSE06 relaxed the atoms to 0.005 eV/Å without strain, and to 0.01 at each strain of the series. DD-r²SCAN and r²SCAN each moved the atoms again, without strain. Each method has its own lattice and elastic constants, and its cutoff's middle is 390 eV in HSE06, 450 eV in DD-r²SCAN and 450 eV in r²SCAN. DD-r²SCAN is a dielectric-dependent global hybrid on r²SCAN, whose 10.3% of exact exchange is the inverse of r²SCAN's optical permittivity. Each relaxed cell was searched for lower electronic states, with an open shell's net spin held. A strained one starts from the unstrained structure and magnetic order, so another form may come lower under strain. Dipoles come from the stress less the perfect supercell's, averaged over the defect's own symmetry. Charged formation energies have Kumagai and Oba's correction, with r²SCAN's static permittivity and its slope in the strain. Their dipoles take the band edge's own slope, in place of the program's estimated offset.", "known_error": "Against measurements, and as a share of their mean size, HSE06 missed the volumes of 12 dopants in Si, Ge, GaAs and diamond by 20% on average, the pressure shifts of 16 levels in Si, Ge, GaAs and InP by 19%, and the traceless dipoles of 6 defects in Si and diamond by 26%, with every clear sign right. Most of those levels' shifts are largely the band's own. No other host was checked, and so no oxide or nitride.", "definitions": "Strain and stress are positive in tension. The conventional cell's a lies along x and its b in the plane of x and y, and tensors are listed as xx, yy, zz, yz, xz and xy. The elastic dipole is minus the formation energy's slope in the strain, with the atoms' chemical potentials fixed. The relaxation volume is that energy's slope in the pressure, where 1 Å³ is 6.24 meV/GPa. It's the crystal's change of volume at a fixed number of sites. An atom's listed neighbours are only its nearest, and may leave out bonds that are over about a tenth longer. A charged defect's values depend on where its electrons go, and have the Fermi level tied to the valence band's top unless they name the conduction band. Where a strain splits either edge, dipoles and slopes take its mean, while the series takes the highest valence state and the lowest conduction one. Under biaxial strain the crystal is a film on the named plane with a free face, and under uniaxial stress a bar along the named direction with free sides, both by linear elasticity. Slopes are for the printed orientation under each equivalent plane or direction. The series takes at each sign the one that lowers the energy most, as if the defect could turn. Each charge is oriented and turned by itself, so the difference of two charges' printed slopes needn't be a level's.", "notes": ["At the charge 0: Another spin lay close in the search, so the spin is uncertain.", "By the search it can also take the charge +1, at which it wasn't strained."], "host_crystal": {"space_group": "F-43m", "a_b_c_Å": {"HSE06": [5.902, 5.902, 5.902], "DD-r²SCAN": [5.892, 5.892, 5.892], "r²SCAN": [5.907, 5.907, 5.907]}, "volume_per_atom_Å3": {"HSE06": 25.7, "DD-r²SCAN": 25.57, "r²SCAN": 25.76}, "bulk_modulus_GPa": {"HSE06": 69, "DD-r²SCAN": 71, "r²SCAN": 68}, "elastic_constants_in_HSE06_GPa": {"C11": 100, "C12": 54, "C44": 47}, "band_gap_eV": {"HSE06": 1.36, "DD-r²SCAN": 1.53, "r²SCAN": 1.03}, "gap_under_pressure_meV_per_GPa": {"HSE06": 88.5, "DD-r²SCAN": 87.7, "r²SCAN": 85.5}, "dipole_to_add_per_unit_charge_for_the_conduction_band_in_HSE06_eV": [6.1, 6.1, 6.1, 0.0, 0.0, 0.0]}, "states": [{"charge": 0, "net_spin_μB": 2, "structure_in_HSE06": {"point_group_within_0.04_Å": "mm2", "in_words": "One Au has 4 P at 2.42 to 2.51 Å, and lies 0.15 Å from a site of In, which in the perfect crystal has 4 neighbours at a mean 2.56 Å. The largest moments, in μB, are 0.39 on Au, 0.30 on P, 0.30 on P and 0.13 on P.", "nearest_atoms_Å": ["Au 0.00 0.00 0.00", "P -1.48 -1.48 -1.21", "P 1.48 1.48 -1.21", "P 1.40 -1.40 1.54", "P -1.40 1.40 1.54"]}, "Bader_charges_and_volumes_in_HSE06": "Au -0.12 e and 26.1 Å³; the perfect host's In +0.99 e and 21.4 Å³; the perfect host's P -0.99 e and 30.0 Å³", "elastic_dipole_eV": {"HSE06": [-2.5, -2.5, -5.1, 0.0, 0.0, 3.2], "DD-r²SCAN": [-2.7, -2.7, -5.3, 0.0, 0.0, 3.2], "r²SCAN": [-2.8, -2.8, -5.2, 0.0, 0.0, 3.1]}, "relaxation_volume_Å3": {"HSE06": -7.8, "DD-r²SCAN": -8.1, "r²SCAN": -8.5}, "slopes_of_the_formation_energy": {"meV_per_%_of_biaxial_strain": {"(0 0 1)": {"HSE06": -5, "DD-r²SCAN": -4, "r²SCAN": -1}, "(0 1 0), (1 0 0)": {"HSE06": 49, "DD-r²SCAN": 51, "r²SCAN": 50}}, "meV_per_%_of_strain_under_uniaxial_stress": {"[1 1 0]": {"HSE06": -34, "DD-r²SCAN": -35, "r²SCAN": -32}, "[1 -1 0]": {"HSE06": 30, "DD-r²SCAN": 31, "r²SCAN": 31}, "[1 0 -1], [0 1 1], [0 1 -1], [1 0 1]": {"HSE06": 24, "DD-r²SCAN": 25, "r²SCAN": 25}}}}, {"charge": -1, "net_spin_μB": 1, "structure_in_HSE06": {"point_group_within_0.04_Å": "-42m", "in_words": "One Au has 4 P at 2.46 Å, and lies on a site of In, which in the perfect crystal has 4 neighbours at a mean 2.56 Å. The largest moments, in μB, are 0.24 on Au, 0.10 on P, 0.10 on P and 0.10 on P.", "nearest_atoms_Å": ["Au 0.00 0.00 0.00", "P -1.46 -1.34 -1.45", "P 1.46 1.35 -1.45", "P 1.45 -1.34 1.46", "P -1.46 1.34 1.46"]}, "Bader_charges_and_volumes_in_HSE06": "Au -0.13 e and 26.1 Å³", "elastic_dipole_eV": {"HSE06": [-1.8, -6.8, -1.8, 0.0, 0.0, 0.0], "DD-r²SCAN": [-2.0, -7.0, -2.0, 0.0, 0.0, 0.0], "r²SCAN": [-2.1, -6.8, -2.1, 0.0, 0.0, 0.0]}, "relaxation_volume_Å3": {"HSE06": -8.1, "DD-r²SCAN": -8.3, "r²SCAN": -8.5}, "relaxation_volume_with_the_Fermi_level_at_the_conduction_band_Å3": {"HSE06": -22.2, "DD-r²SCAN": -22.4, "r²SCAN": -22.2}, "slopes_of_the_formation_energy": {"meV_per_%_of_biaxial_strain": {"(0 0 1), (1 0 0)": {"HSE06": 67, "DD-r²SCAN": 69, "r²SCAN": 66}, "(0 1 0)": {"HSE06": -36, "DD-r²SCAN": -36, "r²SCAN": -32}}, "meV_per_%_of_strain_under_uniaxial_stress": {"[1 1 0], [1 -1 0], [0 1 1], [0 1 -1]": {"HSE06": 33, "DD-r²SCAN": 34, "r²SCAN": 33}, "[1 0 -1], [1 0 1]": {"HSE06": -18, "DD-r²SCAN": -18, "r²SCAN": -16}}}}, {"charge": -2, "net_spin_μB": 0, "structure_in_HSE06": {"point_group_within_0.04_Å": "-43m", "in_words": "One Au has 4 P at 2.46 Å, and lies on a site of In, which in the perfect crystal has 4 neighbours at a mean 2.56 Å.", "nearest_atoms_Å": ["Au 0.00 0.00 0.00", "P -1.42 -1.42 -1.42", "P 1.42 1.42 -1.42", "P 1.42 -1.42 1.42", "P -1.42 1.42 1.42"]}, "Bader_charges_and_volumes_in_HSE06": "Au -0.19 e and 26.3 Å³", "elastic_dipole_eV": {"HSE06": [-2.6, -2.6, -2.6, 0.0, 0.0, 0.0], "DD-r²SCAN": [-2.9, -2.9, -2.9, 0.0, 0.0, 0.0], "r²SCAN": [-2.9, -2.9, -2.9, 0.0, 0.0, 0.0]}, "relaxation_volume_Å3": {"HSE06": -6.1, "DD-r²SCAN": -6.5, "r²SCAN": -6.7}, "relaxation_volume_with_the_Fermi_level_at_the_conduction_band_Å3": {"HSE06": -34.4, "DD-r²SCAN": -34.6, "r²SCAN": -34.1}, "slopes_of_the_formation_energy": {"meV_per_%_of_biaxial_strain": {"(0 0 1), (0 1 0), (1 0 0)": {"HSE06": 24, "DD-r²SCAN": 26, "r²SCAN": 26}}, "meV_per_%_of_strain_under_uniaxial_stress": {"[1 1 0], [1 -1 0], [1 0 -1], [0 1 1], [0 1 -1], [1 0 1]": {"HSE06": 12, "DD-r²SCAN": 13, "r²SCAN": 13}}}}], "levels": [{"transition": "(0/-1)", "above_the_valence_band_eV": {"HSE06": 0.46, "DD-r²SCAN": 0.52, "r²SCAN": 0.34}, "growth_of_its_distance_from_the_valence_band_meV_per_GPa": {"HSE06": -2, "DD-r²SCAN": -1, "r²SCAN": 0}, "growth_of_its_distance_from_the_conduction_band_meV_per_GPa": {"HSE06": 90, "DD-r²SCAN": 89, "r²SCAN": 86}}, {"transition": "(-1/-2)", "above_the_valence_band_eV": {"HSE06": 0.84, "DD-r²SCAN": 0.9, "r²SCAN": 0.69}, "growth_of_its_distance_from_the_valence_band_meV_per_GPa": {"HSE06": 13, "DD-r²SCAN": 12, "r²SCAN": 11}, "growth_of_its_distance_from_the_conduction_band_meV_per_GPa": {"HSE06": 76, "DD-r²SCAN": 76, "r²SCAN": 74}}], "agreement_of_the_methods": "Each of the defect's volumes and slopes has 3 methods. Of the 18 that aren't close to zero, they agree on every sign, and their range is a median 5% of the largest size. They agree on the order of the charges' volumes.", "series_in_HSE06": {"hydrostatic_pressure": {"volume_change_%": [-1.5, 0.0, 1.5], "pressure_GPa": [1.08, 0.0, -1.0], "band_gap_eV": [1.456, 1.364, 1.272], "charge_0": {"change_in_formation_energy_meV": [-52, 0, 49], "mean_distance_from_Au_to_its_4_nearest_P_Å": [2.45, 2.464, 2.477]}, "charge_-1": {"change_in_formation_energy_meV": [-54, 0, 51], "mean_distance_from_Au_to_its_4_nearest_P_Å": [2.445, 2.457, 2.47]}, "charge_-2": {"change_in_formation_energy_meV": [-42, 0, 38], "mean_distance_from_Au_to_its_4_nearest_P_Å": [2.443, 2.455, 2.467]}, "(0/-1)_above_the_valence_band_eV": [0.454, 0.456, 0.458], "(-1/-2)_above_the_valence_band_eV": [0.848, 0.836, 0.823]}, "biaxial_strain_on_(0 0 1)_unless_another_is_named": {"strain_%": [-2.0, -1.0, 0.0, 1.0, 2.0], "stress_GPa": [-2.05, -0.99, 0.0, 0.94, 1.82], "volume_change_per_unit_strain": 0.93, "band_gap_eV": [1.398, 1.384, 1.364, 1.24, 1.119], "rise_of_the_valence_top_beyond_its_mean_slope_meV": [75, 36, 0, 66, 127], "what_spin–orbit_coupling_would_add_to_that_rise_meV": [-3, -2, 0, -21, -28], "charge_0": {"plane": ["(0 1 0)", "(0 1 0)", null, "(0 0 1)", "(0 0 1)"], "change_in_formation_energy_meV": [-197, -84, 0, -6, -14], "mean_distance_from_Au_to_its_4_nearest_P_Å": [2.441, 2.449, 2.464, 2.473, 2.482]}, "charge_-1": {"plane": ["(0 0 1)", "(0 0 1)", null, "(0 1 0)", "(0 1 0)"], "change_in_formation_energy_meV": [-221, -106, 0, -102, -198], "mean_distance_from_Au_to_its_4_nearest_P_Å": [2.442, 2.449, 2.457, 2.465, 2.472]}, "charge_-2": {"change_in_formation_energy_meV": [-208, -98, 0, -109, -214], "mean_distance_from_Au_to_its_4_nearest_P_Å": [2.441, 2.448, 2.455, 2.464, 2.471]}, "(0/-1)_above_the_valence_band_eV": [0.432, 0.435, 0.456, 0.36, 0.273], "(-1/-2)_above_the_valence_band_eV": [0.849, 0.843, 0.836, 0.828, 0.82]}, "uniaxial_stress_along_[1 1 0]_unless_another_is_named": {"strain_%": [-1.0, 0.0, 1.0], "stress_GPa": [-0.97, 0.0, 0.94], "volume_change_per_unit_strain": 0.46, "band_gap_eV": [1.339, 1.364, 1.302], "rise_of_the_valence_top_beyond_its_mean_slope_meV": [51, 0, 32], "what_spin–orbit_coupling_would_add_to_that_rise_meV": [-18, 0, -8], "charge_0": {"direction": ["[1 -1 0]", null, "[1 1 0]"], "change_in_formation_energy_meV": [-32, 0, -34], "mean_distance_from_Au_to_its_4_nearest_P_Å": [2.46, 2.464, 2.468]}, "charge_-1": {"direction": ["[1 1 0]", null, "[1 0 -1]"], "change_in_formation_energy_meV": [-108, 0, -50], "mean_distance_from_Au_to_its_4_nearest_P_Å": [2.454, 2.457, 2.461]}, "charge_-2": {"change_in_formation_energy_meV": [-116, 0, -54], "mean_distance_from_Au_to_its_4_nearest_P_Å": [2.451, 2.455, 2.459]}, "(0/-1)_above_the_valence_band_eV": [0.379, 0.456, 0.439], "(-1/-2)_above_the_valence_band_eV": [0.828, 0.836, 0.832]}}, "run_times": ["r²SCAN relaxation and search for lower states of the perfect supercell, in the DFT code (256 atoms): 167 s on 32 vCPUs (AMD EPYC).", "r²SCAN relaxation, in the DFT code (256 atoms): 704 s on 32 vCPUs (AMD EPYC 9755).", "r²SCAN relaxation, in the DFT code (256 atoms): 265 s on 16 vCPUs (AMD EPYC 9755).", "HSE06 relaxation and search for lower states of the perfect supercell, in the DFT code (256 atoms): 72 s on one H200.", "HSE06 relaxation, in the DFT code, 2 runs (256 atoms): 21 to 83 s each on one H100.", "HSE06 relaxation and search for lower states, in the DFT code, 3 runs (256 atoms): 80 to 148 s each on one H100.", "HSE06 relaxations and searches for lower states under strain of the perfect supercell, in the DFT code, 5 runs (256 atoms): 112 to 225 s each on one H200.", "HSE06 relaxations and searches for lower states under strain of the perfect supercell, in the DFT code (256 atoms): 220 s on one H100.", "HSE06 relaxations and searches for lower states under strain, in the DFT code, 3 runs (256 atoms): 550 to 628 s each on one H100.", "DD-r²SCAN relaxation and search for lower states of the perfect supercell, in the DFT code (256 atoms): 83 s on one H200.", "DD-r²SCAN relaxation and search for lower states, in the DFT code, 3 runs (256 atoms): 101 to 136 s each on one H100.", "r²SCAN relaxation and search for lower states, in the DFT code, 3 runs (256 atoms): 409 to 968 s each on 32 vCPUs (AMD EPYC 9755, Intel Xeon 6975P-C)."]}